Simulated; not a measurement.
{"formula": "BaPt2Si2", "space_group": "C2/m", "property": "Bader charges", "method": {"name": "r²SCAN, with Bader's analysis of the density", "program": "our DFT code", "known_error": "In our tests on over 100 crystals, our DFT code's and VASP's mean charges of an element differed by 0.01 e in the median, and by about 0.3 e at most, in perchlorates, where our DFT code's match a calculation with all the electrons."}, "notes": ["A Bader charge is not an oxidation state: in a salt it's usually smaller, and in an alloy it also counts how the atoms share the space.", "Our own script averages the atoms' charges, and gives any maximum of the density on a bond between two like atoms of a non-metal or metalloid to those atoms.", "Electrons between the atoms, as in an electride, count as an atom's unless the density has a maximum there.", "The values leave out spin–orbit coupling."], "caution": "The crystal's structure or ground state is in some doubt; see the notes after the results.", "values": {"mean_charges_e": {"Ba": 1.37, "Pt": -1.39, "Si": 0.71}, "mean_basin_volumes_Å3": {"Ba": 27.6, "Pt": 24.6, "Si": 17.8}}, "structure": {"cell": {"a": 5.589, "b": 6.927, "c": 6.262, "beta": 112.12}, "sites": [["Ba", "2a", 0, 0, 0], ["Pt", "4h", 0, 0.2081, 0.5], ["Si", "4i", 0.3728, 0, 0.6477]], "relaxed_in": "r²SCAN", "starting_structure": "a guess, made by putting other elements into a known structure and scaling its cell"}, "ground_state": {"method": "r²SCAN", "program": "our DFT code", "energy_above_hull_meV_per_atom": 101, "magnetic_order": "none"}, "notes_on_the_results": {"notes": ["The remaining notes are on the crystal's structure and ground state.", "The crystal's relaxation moved far from the starting structure.", "The crystal lies 101 meV per atom above another structure of this formula, one built by analogy with a form of BaRu₂Ge₂, in space group C2/c."]}, "run_times": {"this_property": ["Our DFT code, r²SCAN single point with Bader charges (5 atoms, 768 k-points): 64 s on 4 vCPUs (Intel Xeon)."]}}